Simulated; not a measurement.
{"formula": "Nd(SO4)Cl", "space_group": "P2_1/c", "property": "effective masses", "method": {"name": "r²SCAN without spin–orbit coupling or phonons, as the bare bands' conductivity masses, averaged over each edge's carriers at 300 K", "program": "Our DFT code and BoltzTraP2 26.3.1", "known_error": "We have no test with 4f electrons in the core, and in our tests against HSE06 with spin–orbit coupling, r²SCAN's mean masses were 8% off for the electrons of 12 semiconductors and 13% off for the holes of nine, which were mostly too light."}, "notes": ["A carrier's mass is the harmonic mean over directions.", "The distance to the next band is the least at one k-point, among the states within 0.1 eV of the edge.", "Real 4f levels, which are left out, can lie within the gap, and then take the place of a band edge.", "The remaining notes are on the crystal's structure and ground state.", "Nd is calculated as trivalent, with its 4f electrons held in the core, so their moment and levels are left out. Its PAW file is pslibrary's, regenerated with an added f projector that was set by agreement with VASP.", "The gap in r²SCAN is usually too narrow, but the 4f levels that are left out, above all Pr's and Tb's, can really lie inside a wide gap, and make the real one narrower still."], "structure": {"cell": {"a": 6.655, "b": 8.06, "c": 8.545, "beta": 114.12}, "sites": [["Nd", "4e", 0.1129, 0.1954, 0.2235], ["S", "4e", 0.2787, 0.5826, 0.0662], ["Cl", "4e", 0.2322, 0.0364, 0.9721], ["O", "4e", 0.1279, 0.6864, 0.1136], ["O", "4e", 0.1749, 0.581, 0.8727], ["O", "4e", 0.2903, 0.089, 0.6259], ["O", "4e", 0.4963, 0.6571, 0.1264]], "relaxed_in": "r²SCAN", "starting_structure": "a guess, made by putting other elements into another crystal's structure, and relaxing or resizing it with learned potentials"}, "values": {"electron_mass_mₑ": 1.5, "electron_masses_by_direction_mₑ": {"along b": 1.3, "at 17° from [101]": 1.5, "at 2° from [10−1]": 1.8}, "electron_density_of_states_mass_mₑ": 1.5, "effective_density_of_conduction_states_at_300_K_per_cm3": 4.5e+19, "conduction_bottom_at": "Γ", "distance_to_the_next_conduction_band_eV": 0.5, "hole_mass_mₑ": 2.1, "hole_masses_by_direction_mₑ": {"along a": 0.83, "along b": 8.9, "normal to the ab plane": 9.0}, "hole_density_of_states_mass_mₑ": 3.4, "effective_density_of_valence_states_at_300_K_per_cm3": 1.6e+20, "valence_top_at": "Γ", "distance_to_the_next_valence_band_eV": 0.0}, "ground_state": {"method": "r²SCAN", "program": "our DFT code", "energy_above_hull_meV_per_atom": 0, "magnetic_order_without_4f_moments": "none"}, "run_times": {"this_property": ["Our DFT code, r²SCAN single point with band energies, 5 runs (28 atoms, 24 k-points): from 25 s (bands at 48 k-points) to 63 s (bands at 256 k-points) on 16 vCPUs (Intel Xeon), summing to 3.7 min.", "BoltzTraP2, band interpolation and Boltzmann transport (28 atoms, 8 bands, 515 irreducible k-points): 6 s on 4 vCPUs (AMD EPYC).", "Together these used 60 vCPU-minutes."]}}